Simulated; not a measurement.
{"series": "Paramagnetic pairs with S on a site of P in zinc-blende InP, at the charge +1", "what_changes": "its partner (a small v is a vacancy)", "about": "These values are gathered from the members' own records, and the series may have further members that aren't given here. A pair of members is compared in the methods that have both. The methods disagree on it if two put it in opposite orders, each by more than any stated margin, and it's otherwise too close to tell if one is within that margin. Signs are counted likewise. A percentage is null where the mean size is within the margin. Agreement between methods doesn't show that they're right.", "quantities": [{"quantity": "the principal hyperfine coupling of ¹¹⁵In, for the shell and along the axis where it's largest in HSE06, in MHz", "methods_and_checks": ["These are calculated by DFT in VASP, in HSE06, a dielectric-dependent PBE0, r²SCAN and PBEsol, all at HSE06's static structure, with no spin–orbit coupling. Even in the hybrids, a small isotropic part can be off by tens of per cent or more for that reason, as each record's tests on radicals show. Each cell has one k-point. For the same spin density a coupling goes as 1/S. Against measured couplings, HSE06's median error in size was 7% for nuclei other than transition-metal guests' own, which passed our check, and 39% for those, which missed it: d³ and d⁵ ions were too small, and the d⁷ and d⁸ ions of Co, Ni and Cu too large."], "members": [{"member": "O_P, S = 1/2", "note": "never the lowest charge", "HSE06": 2241.0, "DD-PBE0": 2041.0, "r²SCAN": 2244.0, "PBEsol": 1762.0}, {"member": "v_P, S = 1/2", "note": "never the lowest charge", "HSE06": 2045.0, "DD-PBE0": 1955.0, "r²SCAN": 2066.0, "PBEsol": 1843.0}], "agreement": {"margin": 1.0, "all methods": {"on_each_member's_sign": {"agree": 2, "disagree": 0}, "on_each_pair's_order": {"agree": 0, "disagree": 1}}, "DD-PBE0 against HSE06": {"on_each_member's_sign": {"agree": 2, "disagree": 0}, "on_each_pair's_order": {"agree": 1, "disagree": 0}, "mean_difference": -145.0, "mean_absolute_difference_as_percent_of_the_mean_size": 6.8, "mean_absolute_difference_in_changes_between_members_as_percent_of_their_mean_size": 56.1}, "r²SCAN against HSE06": {"on_each_member's_sign": {"agree": 2, "disagree": 0}, "on_each_pair's_order": {"agree": 1, "disagree": 0}, "mean_difference": 12.0, "mean_absolute_difference_as_percent_of_the_mean_size": 0.6, "mean_absolute_difference_in_changes_between_members_as_percent_of_their_mean_size": 9.2}, "PBEsol against HSE06": {"on_each_member's_sign": {"agree": 2, "disagree": 0}, "on_each_pair's_order": {"agree": 0, "disagree": 1}, "mean_difference": -340.0, "mean_absolute_difference_as_percent_of_the_mean_size": 15.9, "mean_absolute_difference_in_changes_between_members_as_percent_of_their_mean_size": 141.3}}}, {"quantity": "the principal hyperfine coupling of ³¹P, for the shell and along the axis where it's largest in HSE06, in MHz", "methods_and_checks": ["These are calculated by DFT in VASP, in HSE06, a dielectric-dependent PBE0, r²SCAN and PBEsol, all at HSE06's static structure, with no spin–orbit coupling. Even in the hybrids, a small isotropic part can be off by tens of per cent or more for that reason, as each record's tests on radicals show. Each cell has one k-point. For the same spin density a coupling goes as 1/S. Against measured couplings, HSE06's median error in size was 7% for nuclei other than transition-metal guests' own, which passed our check, and 39% for those, which missed it: d³ and d⁵ ions were too small, and the d⁷ and d⁸ ions of Co, Ni and Cu too large."], "members": [{"member": "O_P, S = 1/2", "note": "never the lowest charge", "HSE06": 145.0, "DD-PBE0": 133.0, "r²SCAN": 146.0, "PBEsol": 117.0}, {"member": "v_P, S = 1/2", "note": "never the lowest charge", "HSE06": 179.0, "DD-PBE0": 172.0, "r²SCAN": 189.0, "PBEsol": 167.0}], "agreement": {"margin": 1.0, "all methods": {"on_each_member's_sign": {"agree": 2, "disagree": 0}, "on_each_pair's_order": {"agree": 1, "disagree": 0}}, "DD-PBE0 against HSE06": {"on_each_member's_sign": {"agree": 2, "disagree": 0}, "on_each_pair's_order": {"agree": 1, "disagree": 0}, "mean_difference": -9.5, "mean_absolute_difference_as_percent_of_the_mean_size": 5.9, "mean_absolute_difference_in_changes_between_members_as_percent_of_their_mean_size": 14.7}, "r²SCAN against HSE06": {"on_each_member's_sign": {"agree": 2, "disagree": 0}, "on_each_pair's_order": {"agree": 1, "disagree": 0}, "mean_difference": 5.5, "mean_absolute_difference_as_percent_of_the_mean_size": 3.4, "mean_absolute_difference_in_changes_between_members_as_percent_of_their_mean_size": 26.5}, "PBEsol against HSE06": {"on_each_member's_sign": {"agree": 2, "disagree": 0}, "on_each_pair's_order": {"agree": 1, "disagree": 0}, "mean_difference": -20.0, "mean_absolute_difference_as_percent_of_the_mean_size": 12.3, "mean_absolute_difference_in_changes_between_members_as_percent_of_their_mean_size": 47.1}}}]}